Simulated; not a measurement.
{"series": "Adsorption of SiF4 on monoclinic HfO₂(001)", "what_changes": "how the surface is ended", "about": "These values are gathered from the members' own records, and the series may have further members that aren't given here. A pair of members is compared in the methods that have both. The methods disagree on it if two put it in opposite orders, each by more than any stated margin, and it's otherwise too close to tell if one is within that margin. Signs are counted likewise. A percentage is null where the mean size is within the margin. Agreement between methods doesn't show that they're right.", "quantities": [{"quantity": "adsorption energy, in eV", "methods_and_checks": ["Plane-wave PAW DFT, with one adsorbate in a periodic slab's cell. A learned potential proposed the poses, r²SCAN+rVV10 relaxed the best, and the other functionals took its lowest structure, which they relaxed again on metals and left as it was elsewhere, so another form may be lower in them. Each value is for the lowest structure found in which the adsorbate stays whole, counted from the clean slab and the free adsorbate, and is negative for binding. A member that reacted in every start, or in effect in its lowest structure, is missing. Reactions weren't searched for and no barrier was calculated, so a member with no remark on a lower product may be only metastable too. Members can also differ in their cell, as each one's coverage shows, and unlike surfaces in their slab's thickness and in how fully they're ended."], "members": [{"member": "bare monoclinic HfO₂(001)", "note": "0.9 per nm²; Si bonded to the surface's O at 1.64 Å, with 1 Hf–O bond of the slab opened; counted from a metastable form of the clean slab; the search also met a lower product of a reaction, at -3.26 eV in r²SCAN+rVV10; its class is unchecked against measurements", "r²SCAN+rVV10": -2.62, "rev-vdW-DF2": -2.02, "RPBE-D3": -1.48, "HSE06-D3": -2.51, "ωB97M-V": -2.6}, {"member": "fluorinated monoclinic HfO₂(001), with 7.6 bridging F per nm²", "note": "0.9 per nm²; Si bonded to the surface's O at 1.66 Å; counted from a metastable form of the clean slab; the search also met a lower product of a reaction, at -1.59 eV in r²SCAN+rVV10; its class is unchecked against measurements", "r²SCAN+rVV10": -1.19, "rev-vdW-DF2": -0.81, "RPBE-D3": -0.44, "HSE06-D3": -1.03, "ωB97M-V": -1.26}, {"member": "aminated monoclinic HfO₂(001), with 3.8 bridging NH₂ and 3.8 bridging OH per nm²", "note": "0.9 per nm²; F bonded to the surface's Hf at 2.24 Å, hydrogen-bonded; counted from a metastable form of the clean slab; its class is unchecked against measurements", "r²SCAN+rVV10": -1.31, "rev-vdW-DF2": -0.94, "RPBE-D3": -0.7, "HSE06-D3": -1.28, "ωB97M-V": -1.34}, {"member": "hydroxylated monoclinic HfO₂(001), with 7.6 bridging OH per nm²", "note": "0.9 per nm²; F bonded to the surface's Hf at 2.17 Å, hydrogen-bonded; its class is unchecked against measurements", "r²SCAN+rVV10": -1.53, "rev-vdW-DF2": -1.15, "RPBE-D3": -0.85, "HSE06-D3": -1.49, "ωB97M-V": -1.54}], "agreement": {"margin": 0.05, "all methods": {"on_each_member's_sign": {"agree": 4, "disagree": 0}, "on_each_pair's_order": {"agree": 6, "disagree": 0}}, "rev-vdW-DF2 against r²SCAN+rVV10": {"on_each_member's_sign": {"agree": 4, "disagree": 0}, "on_each_pair's_order": {"agree": 6, "disagree": 0}, "mean_difference": 0.433, "mean_absolute_difference_as_percent_of_the_mean_size": 26.0, "mean_absolute_difference_in_changes_between_members_as_percent_of_their_mean_size": 15.3}, "RPBE-D3 against r²SCAN+rVV10": {"on_each_member's_sign": {"agree": 4, "disagree": 0}, "on_each_pair's_order": {"agree": 6, "disagree": 0}, "mean_difference": 0.795, "mean_absolute_difference_as_percent_of_the_mean_size": 47.8, "mean_absolute_difference_in_changes_between_members_as_percent_of_their_mean_size": 36.8}, "HSE06-D3 against r²SCAN+rVV10": {"on_each_member's_sign": {"agree": 4, "disagree": 0}, "on_each_pair's_order": {"agree": 6, "disagree": 0}, "mean_difference": 0.085, "mean_absolute_difference_as_percent_of_the_mean_size": 5.1, "mean_absolute_difference_in_changes_between_members_as_percent_of_their_mean_size": 10.2}, "ωB97M-V against r²SCAN+rVV10": {"on_each_member's_sign": {"agree": 4, "disagree": 0}, "on_each_pair's_order": {"agree": 6, "disagree": 0}, "mean_difference": -0.0225, "mean_absolute_difference_as_percent_of_the_mean_size": 2.0, "mean_absolute_difference_in_changes_between_members_as_percent_of_their_mean_size": 6.4}}}]}